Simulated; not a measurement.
{"material": "Pm-3m TiIr₃(110) on F-43m ThNiSn(110)", "family": "metals on semiconductors and insulators", "design": {"substrate": "ThNiSn", "film": "TiIr3", "fit": 1}, "method": "One abrupt interface between two stoichiometric slabs in vacuum, at 0 K, with the film strained to the substrate. Indices are on the axes of each space group's standard setting. Each crystal was relaxed beforehand in r²SCAN+rVV10 in VASP. The learned potential PET-MAD ranked its faces and endings, and with D3 chose the arrangement, and but for magnetic metals and some other magnets set the film's thinning and inner displacements and each slab's far face, which DFT holds as they are. r²SCAN+rVV10 in our DFT code (PAW, 480 eV, dipole correction) relaxed up to 6 Å on each side of the interface, and the same atoms of each slab alone, for up to three pairs of endings. The values are those of the pair with the highest work of separation less the cost of its two cuts, which is the potential's less what the bare slabs gain in DFT. Band edges are those of the unstrained bulk crystals in HSE06, plus any spin–orbit shift from r²SCAN in VASP, lined up by the atoms' potentials in each slab's middle, and followed to the interface along any field there.", "check_against_measurements": {"summary": "The barriers were compared with published measurements on 249 pairs, whatever face was measured and with a pair's two barriers related by its measured gap, and were 0.45 eV off for electrons and 0.53 for holes (root mean square), with the largest misses on wide gaps. Their differences between two substrates under one metal beat predicting none, though for electrons only narrowly without the gaps of over 5 eV, but those between two metals on one substrate didn't: they were 0.44 eV off against 0.38, though 70% of those measured at 0.2 eV or more had the right sign. The works were compared with those of 62 pairs, mostly from liquid drops on ceramics or glass and then raised by 28% (the median by which the solid metals' calculated surface energies exceed their liquids' measured surface tensions), and were 0.76 J/m² too high on average, most of all on nitrides, SiC and diamond, and their differences were worse than predicting none (1.04 against 0.54 J/m²). The dipole is unchecked. Where two metals' barriers were calculated to differ by 0.65 eV or more, the measured difference was typically a third of that, so a ranking of metals is the calculation's, and may not hold in real contacts. The 25 electron barriers that were calculated at 0.6 eV or less, with 1.5 eV or more for holes, were 0.5 eV too low on average. About a fifth of the library was added after this comparison: most of its magnets, ordered alloys and semimetals, every crystal of over 24 atoms, and those with Pr, Nd or a noble gas. Eleven electron barriers with those metals, seven of them Cr's, were then 0.77 eV off, or 0.43 without Cr on BN, which was 2.2 eV too low. Three more were stopped unfinished.", "properties": {"electron barrier": {"bar": "missed, with an error in a change of substrate of 0.63 eV, against a bar of 0.40 and 1.31 for predicting no change", "least_change_taken_as_resolved": "0.65 eV"}, "hole barrier": {"bar": "missed, with an error in a change of substrate of 0.80 eV, against a bar of 0.40 and 1.71 for predicting no change", "least_change_taken_as_resolved": "0.8 eV"}}, "failed": {"a barrier's change between two metals on one substrate": "an error of 0.44 eV, against a bar of 0.40 and 0.38 for predicting no change", "work of separation": "an error in a change of 1.04 J/m², against a bar of 0.45 and 0.54 for predicting no change"}}, "known_limit": "Against measurements of liquid metals on crystals with a gap, this method's works of separation did worse than predicting no change. They are those of ideal, clean faces, and can be many times the measured ones, above all on diamond, SiC and nitrides. Our DFT code often warns that a k-mesh, which is shifted off Γ, lacks the crystal's symmetry. For 107 bulk crystals with that warning, the HSE06 gaps were within 0.1 eV of VASP's. Its effect on the slabs is untested.", "warnings": ["Nothing tests how far the two crystals would react in time, or whether this interface could be grown. Other faces, endings or oxygen contents can give very different values."], "caution": "Some of these results are doubtful; see the notes after them.", "substrate": {"formula": "ThNiSn", "space_group": "F-43m", "lattice_lengths_A": [6.542, 6.542, 6.542], "face": "(110)", "cells_in_the_ending": 1, "outer_planes_before_relaxing": "ThNiSn, ThNiSn at 2.3 Å", "on_the_relaxed_bare_face": "each element's outermost atom lies at a depth of 0.0 Å for Sn, 0.1 Å for Th and 0.3 Å for Ni", "hse06_gap_eV": 0.23, "r2scan_rvv10_gap_without_spin_orbit_coupling_eV": 0.43, "spin_orbit_coupling_included": true, "bare_ionisation_energy_eV": 3.73, "bare_electron_affinity_eV": 3.5}, "film": {"formula": "TiIr3", "space_group": "Pm-3m", "lattice_lengths_A": [3.841, 3.841, 3.841], "face": "(110)", "cells_in_the_ending": 1, "outer_planes_before_relaxing": "Ir₂, TiIr at 1.4 Å, Ir₂ at 2.7 Å", "on_the_relaxed_bare_face": "each element's outermost atom lies at a depth of 0.0 Å for Ir and 1.3 Å for Ti", "note": "The lattice lengths are the unstrained crystal's, and the bare levels the strained film's.", "bare_work_function_eV": 4.77}, "fit": "3 cells of TiIr₃(110) on 2 of ThNiSn(110), with [1-11] along [001], in 60.5 Å² and 120 atoms; the film is strained by −1.7% and −1.7% in the plane and +1.1% along its normal", "values": {"electron_barrier_eV": 0.06, "hole_barrier_eV": 0.17, "work_of_separation_J_per_m2": 4.01, "shortest_distance_across_A": 2.51, "interface_dipole_eV": 1.22}, "standard_errors": {}, "definitions": {"electron_barrier_eV": "The substrate's conduction edge less the Fermi level.", "hole_barrier_eV": "The Fermi level less the substrate's valence edge.", "work_of_separation_J_per_m2": "The energy to part the interface into two relaxed slabs, with the film still strained.", "shortest_distance_across_A": "The shortest distance between an atom of the substrate and one of the film.", "interface_dipole_eV": "How far joining raises the film's levels against the substrate's, from where a common vacuum level puts them."}, "search": ["the learned potential PET-MAD, with D3's dispersion, relaxed 32 placings of 2 pairs of endings, and has a work of separation of 4.20 J/m² for this one", "ThNiSn ends, before relaxing and in one cell of its face, in ThNiSn, ThNiSn at 2.3 Å", "TiIr₃ ends, before relaxing and in one cell of its face, in Ir₂, TiIr at 1.4 Å, Ir₂ at 2.7 Å"], "other_endings": ["in the same DFT with TiIr₃ ending in TiIr, Ir₂ at 1.4 Å, TiIr at 2.7 Å, which ranks 0.82 J/m² behind: electron barrier 0.05 eV, hole barrier 0.18 eV, dipole +0.81 eV and work of separation 3.19 J/m², with a bare work function of 4.35 eV for TiIr₃ and Ir–Ni nearest across (its joined cell's furthest atom, of Ni, moved 1.18 Å; less sure, for states deep in a bare slab's gap)"], "bonding": "shortest distance across 2.51 Å (Ir–Ni, the film's atom first); contacts within 1.17 times their covalent radii and 0.7 Å of both atoms' shortest: Ir–Ni 6.6 per nm² at 2.51–2.68 Å, Ir–Sn 6.6 per nm² at 2.64–2.68 Å, Ir–Th 13.2 per nm² at 2.84–3.13 Å, Ti–Th 1.7 per nm² at 3.42 Å", "structure": {"cell_A": [[0.0, 6.542, 0.0], [-9.252, 0.0, 0.0], [0.0, 0.0, 50.4]], "symbols": "Th Ni Sn Th Ni Sn Th Ni Sn Th Ni Sn Th Ni Sn Th Ni Sn Th Ni Sn Th Ni Sn Th Ni Sn Th Ni Sn Th Ni Sn Th Ni Sn Th Ni Sn Th Ni Sn Th Ni Sn Th Ni Sn Th Ni Sn Th Ni Sn Th Ni Sn Th Ni Sn Ti Ir Ir Ir Ti Ir Ir Ir Ti Ir Ir Ir Ti Ir Ir Ir Ti Ir Ir Ir Ti Ir Ir Ir Ti Ir Ir Ir Ti Ir Ir Ir Ti Ir Ir Ir Ti Ir Ir Ir Ti Ir Ir Ir Ti Ir Ir Ir Ti Ir Ir Ir Ti Ir Ir Ir Ti Ir Ir Ir", "substrate_atoms": 60, "positions_from_the_learned_potential_A": [[-2.32, 3.35, 7.74], [-4.63, 1.61, 7.88], [-2.32, 0.12, 7.63], [-4.63, 0.03, 9.96], [-2.32, 4.89, 9.98], [-9.25, 3.31, 9.99], [-2.31, 3.27, 12.3], [-0.0, 1.64, 12.3], [-2.31, 0.0, 12.3], [-4.63, 6.54, 14.62], [-2.31, 4.91, 14.62], [-4.63, 3.27, 14.62], [-2.31, 3.27, 16.93], [-4.63, 1.64, 16.93], [-2.31, 0.0, 16.93], [-4.63, 0.0, 19.24], [-2.31, 4.91, 19.24], [-4.63, 3.27, 19.24], [-2.31, 3.27, 21.55], [-4.63, 1.64, 21.55], [-2.31, 0.0, 21.55], [-4.63, 0.0, 23.87], [-2.31, 4.91, 23.87], [-4.63, 3.27, 23.87], [-2.33, 3.25, 26.12], [-4.61, 1.63, 26.17], [-2.27, 6.52, 26.24], [-4.6, 0.14, 28.58], [-2.32, 4.91, 28.49], [-4.72, 3.43, 28.34], [-6.94, 3.35, 7.74], [-0.0, 1.61, 7.88], [-6.95, 0.12, 7.63], [-0.0, 0.03, 9.96], [-6.94, 4.89, 9.98], [-4.63, 3.31, 9.99], [-6.94, 3.27, 12.3], [-4.63, 1.64, 12.3], [-6.94, 0.0, 12.3], [0.0, 6.54, 14.62], [-6.94, 4.91, 14.62], [0.0, 3.27, 14.62], [-6.94, 3.27, 16.93], [0.0, 1.64, 16.93], [-6.94, 0.0, 16.93], [0.0, 0.0, 19.24], [-6.94, 4.91, 19.24], [0.0, 3.27, 19.24], [-6.94, 3.27, 21.55], [0.0, 1.64, 21.55], [-6.94, 0.0, 21.55], [0.0, 0.0, 23.87], [-6.94, 4.91, 23.87], [0.0, 3.27, 23.87], [-6.95, 3.26, 26.13], [-9.24, 1.63, 26.15], [-6.94, 6.54, 26.22], [-9.21, 0.15, 28.76], [-6.96, 4.92, 28.43], [-0.09, 3.44, 28.3], [-4.51, 0.03, 42.71], [-6.06, 4.39, 42.77], [-5.28, 2.22, 41.54], [-6.83, 0.02, 41.54], [-6.06, 4.39, 40.12], [-4.52, 0.03, 40.15], [-6.83, 0.03, 38.76], [-5.29, 2.21, 38.76], [-4.52, 0.03, 37.39], [-6.06, 4.39, 37.39], [-5.29, 2.21, 36.02], [-6.83, 0.03, 36.02], [-6.06, 4.4, 34.61], [-4.52, 0.03, 34.66], [-6.84, 0.04, 33.28], [-5.3, 2.22, 33.32], [-4.51, 0.02, 32.0], [-6.03, 4.4, 31.91], [-5.31, 2.17, 30.6], [-6.76, 0.01, 30.54], [-7.6, 2.21, 42.71], [-9.14, 0.03, 42.77], [-8.37, 4.4, 41.54], [-0.66, 2.2, 41.54], [-9.14, 0.03, 40.12], [-7.6, 2.21, 40.15], [-0.66, 2.21, 38.76], [-8.37, 4.39, 38.76], [-7.6, 2.21, 37.39], [-9.14, 0.03, 37.39], [-8.37, 4.39, 36.02], [-0.66, 2.21, 36.02], [-9.13, 0.03, 34.65], [-7.61, 2.21, 34.65], [-0.67, 2.2, 33.3], [-8.37, 4.39, 33.27], [-7.63, 2.21, 31.89], [-9.14, 0.02, 31.88], [-8.29, 4.36, 30.56], [-0.71, 2.24, 30.58], [-1.43, 4.39, 42.71], [-2.97, 2.21, 42.77], [-2.2, 0.03, 41.54], [-3.75, 4.39, 41.54], [-2.98, 2.21, 40.12], [-1.43, 4.39, 40.15], [-3.74, 4.39, 38.76], [-2.2, 0.03, 38.76], [-1.43, 4.39, 37.39], [-2.98, 2.21, 37.39], [-2.2, 0.03, 36.02], [-3.74, 4.39, 36.02], [-2.98, 2.21, 34.62], [-1.42, 4.39, 34.65], [-3.73, 4.38, 33.31], [-2.18, 0.03, 33.3], [-1.43, 4.4, 31.89], [-3.0, 2.2, 31.89], [-2.26, 0.01, 30.56], [-3.7, 4.4, 30.59]], "relaxed_positions_A": [[-2.32, 3.35, 7.74], [-4.63, 1.61, 7.88], [-2.32, 0.12, 7.63], [-4.63, 0.03, 9.96], [-2.32, 4.89, 9.98], [-9.25, 3.31, 9.99], [-2.31, 3.27, 12.3], [0.0, 1.64, 12.3], [-2.31, 0.0, 12.3], [-4.63, 6.54, 14.62], [-2.31, 4.91, 14.62], [-4.63, 3.27, 14.62], [-2.31, 3.27, 16.93], [-4.63, 1.64, 16.93], [-2.31, 0.0, 16.93], [-4.63, 0.0, 19.24], [-2.31, 4.91, 19.24], [-4.63, 3.27, 19.24], [-2.31, 3.27, 21.55], [-4.63, 1.64, 21.55], [-2.31, 0.0, 21.55], [-4.63, 0.0, 23.87], [-2.31, 4.91, 23.87], [-4.63, 3.27, 23.87], [-2.34, 3.25, 26.13], [-4.64, 1.64, 26.12], [-2.29, 6.53, 26.24], [-4.65, 0.17, 28.62], [-2.35, 4.92, 28.52], [-4.73, 3.45, 28.33], [-6.94, 3.35, 7.74], [-0.0, 1.61, 7.88], [-6.95, 0.12, 7.63], [-0.0, 0.03, 9.96], [-6.94, 4.89, 9.98], [-4.63, 3.31, 9.99], [-6.94, 3.27, 12.3], [-4.63, 1.64, 12.3], [-6.94, 0.0, 12.3], [0.0, 6.54, 14.62], [-6.94, 4.91, 14.62], [0.0, 3.27, 14.62], [-6.94, 3.27, 16.93], [0.0, 1.64, 16.93], [-6.94, 0.0, 16.93], [0.0, 0.0, 19.24], [-6.94, 4.91, 19.24], [0.0, 3.27, 19.24], [-6.94, 3.27, 21.55], [0.0, 1.64, 21.55], [-6.94, 0.0, 21.55], [0.0, 0.0, 23.87], [-6.94, 4.91, 23.87], [0.0, 3.27, 23.87], [-6.96, 3.27, 26.13], [-9.27, 1.63, 26.16], [-6.96, 6.55, 26.21], [-9.23, 0.16, 28.76], [-6.96, 4.95, 28.41], [-0.1, 3.44, 28.33], [-4.47, 0.03, 42.74], [-6.01, 4.39, 42.81], [-5.24, 2.21, 41.57], [-6.79, 0.02, 41.57], [-6.02, 4.39, 40.16], [-4.47, 0.03, 40.19], [-6.78, 0.03, 38.79], [-5.24, 2.2, 38.79], [-4.47, 0.03, 37.43], [-6.02, 4.39, 37.43], [-5.24, 2.21, 36.06], [-6.78, 0.03, 36.06], [-6.02, 4.39, 34.67], [-4.47, 0.02, 34.69], [-6.79, 0.02, 33.3], [-5.25, 2.21, 33.35], [-4.46, 0.02, 32.03], [-5.99, 4.4, 31.94], [-5.26, 2.2, 30.62], [-6.72, -0.01, 30.56], [-7.55, 2.21, 42.74], [-9.1, 0.02, 42.81], [-8.32, 4.39, 41.57], [-0.62, 2.2, 41.57], [-9.1, 0.03, 40.16], [-7.56, 2.21, 40.19], [-0.61, 2.21, 38.79], [-8.33, 4.38, 38.79], [-7.56, 2.21, 37.43], [-9.1, 0.03, 37.43], [-8.33, 4.39, 36.06], [-0.62, 2.21, 36.06], [-9.09, 0.02, 34.69], [-7.56, 2.2, 34.68], [-0.62, 2.2, 33.33], [-8.33, 4.38, 33.3], [-7.57, 2.19, 31.93], [-9.11, 0.01, 31.89], [-8.23, 4.34, 30.56], [-0.65, 2.25, 30.61], [-1.39, 4.39, 42.74], [-2.93, 2.2, 42.81], [-2.15, 0.03, 41.57], [-3.7, 4.38, 41.57], [-2.93, 2.21, 40.16], [-1.39, 4.39, 40.19], [-3.7, 4.39, 38.79], [-2.16, 0.02, 38.79], [-1.39, 4.39, 37.43], [-2.93, 2.21, 37.43], [-2.16, 0.03, 36.06], [-3.7, 4.39, 36.06], [-2.93, 2.21, 34.67], [-1.38, 4.39, 34.68], [-3.69, 4.39, 33.33], [-2.15, 0.03, 33.31], [-1.38, 4.42, 31.94], [-2.95, 2.21, 31.92], [-2.24, 0.03, 30.57], [-3.64, 4.38, 30.6]], "largest_force_eV_per_A": 0.028}, "notes_on_the_results": {"warnings": ["Alone, the slab of ThNiSn has states deep in its gap, as a face that isn't fully reconstructed does. Its bare levels, the dipole and the work may therefore be far from a real surface's, and so may the line-up where the crystals hardly bond."]}, "run_times": ["structure search with the learned potential PET-MAD and D3 (120 atoms): 266 s on 16 vCPUs (AMD EPYC).", "r²SCAN+rVV10 potentials and edges of a bulk crystal in our DFT code (3 atoms): 6 s on 16 vCPUs (AMD EPYC).", "HSE06 band edges of a bulk crystal in our DFT code (3 atoms): 14 s on 16 vCPUs (AMD EPYC).", "r²SCAN+rVV10 relaxation of a slab in our DFT code, 5 runs (60 to 120 atoms): 56 to 924 s each on 16 vCPUs (Intel Xeon).", "r²SCAN+rVV10 single point of a slab in our DFT code, 2 runs (120 atoms): 381 to 417 s each on 60 vCPUs (AMD EPYC, Intel Xeon).", "r²SCAN+rVV10 single point of a slab in our DFT code, 3 runs (60 atoms): 51 to 199 s each on 16 vCPUs (Intel Xeon)."]}